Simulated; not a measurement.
{"property": "how strain changes a point defect's energies", "host": "monoclinic HfO2", "formula": "HfO2", "defect": "Nb on a site of Hf paired with an interstitial F", "symbol": "Nb_Hf–F_i", "method": "Plane-wave PAW DFT, in a supercell of 144 sites with one k-point away from Γ, Gaussian smearing of 0.01 eV and no symmetry, at 0 K and without vibrations, dispersion or spin–orbit coupling. Each charge starts from its own lowest site, structure and spin, which a search of many sites, rebonded shapes and random moves had found in r²SCAN and HSE06, without strain and with an older build. HSE06 relaxed the atoms to 0.005 eV/Å without strain, and to 0.01 at each strain of the series. DD-r²SCAN and r²SCAN each moved the atoms again, without strain. Each method has its own lattice and elastic constants, and its cutoff's middle is 510 eV in HSE06, 570 eV in DD-r²SCAN and 570 eV in r²SCAN. DD-r²SCAN is a dielectric-dependent global hybrid on r²SCAN, whose 22.0% of exact exchange is the inverse of r²SCAN's optical permittivity. Each relaxed cell was searched for lower electronic states, with an open shell's net spin held. A strained one starts from the unstrained structure and magnetic order, so another form may come lower under strain. Dipoles come from the stress less the perfect supercell's, averaged over the defect's own symmetry. Charged formation energies have Kumagai and Oba's correction, with r²SCAN's static permittivity and its slope in the strain. Their dipoles take the band edge's own slope, in place of the program's estimated offset.", "known_error": "Against measurements, and as a share of their mean size, HSE06 missed the volumes of 12 dopants in Si, Ge, GaAs and diamond by 20% on average, the pressure shifts of 16 levels in Si, Ge, GaAs and InP by 19%, and the traceless dipoles of 6 defects in Si and diamond by 26%, with every clear sign right. Most of those levels' shifts are largely the band's own. No other host was checked, and so no oxide or nitride.", "definitions": "Strain and stress are positive in tension. The conventional cell's a lies along x and its b in the plane of x and y, and tensors are listed as xx, yy, zz, yz, xz and xy. The elastic dipole is minus the formation energy's slope in the strain, with the atoms' chemical potentials fixed. The relaxation volume is that energy's slope in the pressure, where 1 Å³ is 6.24 meV/GPa. It's the crystal's change of volume at a fixed number of sites. An atom's listed neighbours are only its nearest, and may leave out bonds that are over about a tenth longer. A charged defect's values depend on where its electrons go, and have the Fermi level tied to the valence band's top unless they name the conduction band. Where a strain splits either edge, dipoles and slopes take its mean, while the series takes the highest valence state and the lowest conduction one. Under biaxial strain the crystal is a film on the named plane with a free face, and under uniaxial stress a bar along the named direction with free sides, both by linear elasticity. The values hold only for the printed form and its copies under the host's symmetry. Any form on an unlike site or along an unlike bond wasn't strained, though it can lie close in energy and have slopes of the other sign.", "notes": ["By the search it can also take the charge -2, at which it wasn't strained.", "All the methods share a supercell and k-point that needn't have the host's symmetry. Where an unpaired electron has nearly equal orbitals to choose from, that can pick one or turn the dipole.", "At a biaxial strain of +2% in HSE06, the charge -1 may have changed its form, as an atom moved 0.31 Å."], "host_crystal": {"space_group": "P2_1/c", "a_b_c_Å": {"HSE06": [5.127, 5.174, 5.302], "DD-r²SCAN": [5.102, 5.164, 5.274], "r²SCAN": [5.113, 5.182, 5.295]}, "β_in_HSE06_degrees": 99.6, "volume_per_atom_Å3": {"HSE06": 11.56, "DD-r²SCAN": 11.42, "r²SCAN": 11.53}, "bulk_modulus_GPa": {"HSE06": 209, "DD-r²SCAN": 202, "r²SCAN": 195}, "elastic_constants_in_HSE06_GPa": {"C11": 358, "C12": 180, "C13": 107, "C15": 45, "C22": 421, "C23": 174, "C25": -9, "C33": 305, "C35": 2, "C44": 97, "C46": -11, "C55": 101, "C66": 141}, "band_gap_eV": {"HSE06": 5.72, "DD-r²SCAN": 6.59, "r²SCAN": 4.59}, "gap_under_pressure_meV_per_GPa": {"HSE06": 0.4, "DD-r²SCAN": 7.8, "r²SCAN": 5.4}, "dipole_to_add_per_unit_charge_for_the_conduction_band_in_HSE06_eV": [0.9, 1.7, -2.1, 0.0, -2.7, 0.0]}, "states": [{"charge": 1, "net_spin_μB": 1, "structure_in_HSE06": {"point_group_within_0.04_Å": "1", "in_words": "One F lies between the sites, with 1 O at 2.09 Å, 3 Hf at 2.22 to 2.45 Å and 4 O at 2.35 to 2.53 Å. One Nb has 7 O at 1.90 to 2.29 Å, and lies on a site of Hf, which in the perfect crystal has 7 neighbours at a mean 2.15 Å. One O has 1 F at 2.09 Å, 3 Hf at 2.19 to 2.23 Å and 1 O at 2.25 Å, and lies 0.70 Å from a site of O, which in the perfect crystal has 3 neighbours at a mean 2.08 Å. The host's other largest moves are O by 0.36 Å. The largest moments, in μB, are 0.68 on O, 0.17 on O and 0.10 on F.", "nearest_atoms_Å": ["Nb 0.92 -1.38 1.72", "O -0.04 0.16 -1.70", "F -0.84 1.17 -0.06", "O -0.76 -0.47 1.61", "O -0.15 -2.86 2.35", "O 1.56 0.09 3.01", "O 0.21 -1.97 -0.11", "O 2.46 -2.39 0.74", "O 2.05 -2.33 3.29", "Hf -1.51 -0.91 -0.46", "Hf -1.12 1.31 -3.21", "Hf 1.37 1.72 -0.97", "O 0.16 -0.15 -3.92", "O 1.97 0.20 0.46", "Hf -1.91 1.29 2.06", "O 0.31 3.34 -0.29", "O -2.65 2.78 0.69", "O -3.09 0.20 0.49"]}, "Bader_charges_and_volumes_in_HSE06": "F -0.77 e and 10.1 Å³; Nb +2.94 e and 8.9 Å³; O -0.88 e and 10.7 Å³; the perfect host's Hf +2.77 e and 9.8 Å³; the perfect host's O -1.39 e and 12.5 Å³", "elastic_dipole_eV": {"HSE06": [-7.4, 0.7, -2.1, -2.6, 1.9, -1.9], "DD-r²SCAN": [-7.9, 0.4, -2.1, -2.6, 2.1, -1.8], "r²SCAN": [-6.9, 0.7, -2.1, -2.3, 2.4, -2.2]}, "relaxation_volume_Å3": {"HSE06": -3.3, "DD-r²SCAN": -3.9, "r²SCAN": -3.7}, "relaxation_volume_with_the_Fermi_level_at_the_conduction_band_Å3": {"HSE06": -3.2, "DD-r²SCAN": -2.7, "r²SCAN": -2.8}, "slopes_of_the_formation_energy": {"meV_per_%_of_biaxial_strain": {"(0 0 1)": {"HSE06": 54, "DD-r²SCAN": 61, "r²SCAN": 50}}, "meV_per_%_of_strain_under_uniaxial_stress": {"[1 0 0]": {"HSE06": 83, "DD-r²SCAN": 90, "r²SCAN": 82}}}}, {"charge": 0, "net_spin_μB": 0, "structure_in_HSE06": {"point_group_within_0.1_Å": "1", "in_words": "One F lies between the sites, with 2 Hf at 2.13 to 2.26 Å, 5 O at 2.26 to 2.45 Å and 1 Hf at 2.51 Å. One Nb has 7 O at 1.89 to 2.27 Å, and lies on a site of Hf, which in the perfect crystal has 7 neighbours at a mean 2.15 Å. One O has 3 Hf at 2.05 to 2.11 Å and 1 F at 2.26 Å, and lies 0.61 Å from a site of O, which in the perfect crystal has 3 neighbours at a mean 2.08 Å. The host's other largest moves are O by 0.39 Å.", "nearest_atoms_Å": ["Nb 0.95 -1.43 1.62", "O -0.04 0.16 -1.73", "F -0.88 1.23 0.07", "O -0.72 -0.55 1.52", "O -0.10 -2.93 2.25", "Hf -1.41 -0.86 -0.60", "O 0.26 -2.04 -0.21", "O 1.60 0.04 2.91", "Hf 1.32 1.61 -1.07", "Hf -1.03 1.17 -3.29", "O 2.51 -2.46 0.64", "Hf -1.88 1.25 1.96", "O 2.08 -2.38 3.19", "O 2.01 0.13 0.36", "O -2.66 2.76 0.60", "O -3.06 0.15 0.38", "O 0.34 3.30 -0.41"]}, "Bader_charges_and_volumes_in_HSE06": "F -0.81 e and 9.8 Å³; Nb +2.93 e and 8.9 Å³; O -1.33 e and 11.4 Å³", "elastic_dipole_eV": {"HSE06": [-4.2, -1.6, 1.9, -1.1, 0.8, -3.0], "DD-r²SCAN": [-4.4, -2.4, 3.4, -0.8, 1.3, -3.0], "r²SCAN": [-3.4, -1.3, 3.8, -0.8, 1.1, -2.9]}, "relaxation_volume_Å3": {"HSE06": -0.9, "DD-r²SCAN": -0.4, "r²SCAN": 0.2}, "slopes_of_the_formation_energy": {"meV_per_%_of_biaxial_strain": {"(0 0 1)": {"HSE06": 77, "DD-r²SCAN": 104, "r²SCAN": 86}}, "meV_per_%_of_strain_under_uniaxial_stress": {"[1 0 0]": {"HSE06": 42, "DD-r²SCAN": 43, "r²SCAN": 38}}}}, {"charge": -1, "net_spin_μB": 1, "structure_in_HSE06": {"point_group_within_0.04_Å": "1", "in_words": "One Nb has 7 O at 2.01 to 2.35 Å, and lies on a site of Hf, which in the perfect crystal has 7 neighbours at a mean 2.15 Å. One F lies between the sites, with 2 Hf at 2.15 to 2.24 Å and 5 O at 2.26 to 2.47 Å. One O has 1 Nb at 2.03 Å, 2 Hf at 2.09 to 2.15 Å and 1 F at 2.26 Å, and lies 0.64 Å from a site of O, which in the perfect crystal has 3 neighbours at a mean 2.08 Å. The host's other largest moves are O by 0.37 Å. The largest moments, in μB, are 0.80 on Nb.", "nearest_atoms_Å": ["Nb 1.18 0.60 -0.17", "O -0.08 -0.87 -0.79", "F -1.07 0.24 0.92", "O 0.26 2.26 0.49", "Hf -1.52 -1.89 0.34", "O 0.50 1.32 -2.00", "Hf -2.00 0.20 2.85", "O 2.79 1.70 -1.09", "Hf -1.14 0.15 -2.36", "O 1.88 -0.87 1.27", "O 2.45 -0.92 -1.37", "O -2.80 1.74 1.52", "O 2.43 1.66 1.51", "O -0.98 -1.56 2.40", "O -3.25 -0.87 1.28"]}, "Bader_charges_and_volumes_in_HSE06": "Nb +2.56 e and 10.4 Å³; F -0.81 e and 9.7 Å³; O -1.30 e and 11.3 Å³", "elastic_dipole_eV": {"HSE06": [1.4, 0.3, 2.4, -1.2, 0.3, -1.1], "DD-r²SCAN": [1.8, -0.4, 5.2, -1.2, 0.7, -1.0], "r²SCAN": [2.0, 0.2, 5.1, -1.1, 0.6, -1.0]}, "relaxation_volume_Å3": {"HSE06": 1.3, "DD-r²SCAN": 2.6, "r²SCAN": 2.8}, "relaxation_volume_with_the_Fermi_level_at_the_conduction_band_Å3": {"HSE06": 1.2, "DD-r²SCAN": 1.3, "r²SCAN": 1.9}, "slopes_of_the_formation_energy": {"meV_per_%_of_biaxial_strain": {"(0 0 1)": {"HSE06": 6, "DD-r²SCAN": 38, "r²SCAN": 29}}, "meV_per_%_of_strain_under_uniaxial_stress": {"[1 0 0]": {"HSE06": -8, "DD-r²SCAN": -12, "r²SCAN": -11}}}}], "levels": [{"transition": "(+1/0)", "above_the_valence_band_eV": {"HSE06": 1.01, "DD-r²SCAN": 1.52, "r²SCAN": 0.39}, "growth_of_its_distance_from_the_valence_band_meV_per_GPa": {"HSE06": 15, "DD-r²SCAN": 22, "r²SCAN": 24}, "growth_of_its_distance_from_the_conduction_band_meV_per_GPa": {"HSE06": -15, "DD-r²SCAN": -14, "r²SCAN": -19}}, {"transition": "(0/-1)", "above_the_valence_band_eV": {"HSE06": 3.95, "DD-r²SCAN": 4.32, "r²SCAN": 3.3}, "growth_of_its_distance_from_the_valence_band_meV_per_GPa": {"HSE06": 13, "DD-r²SCAN": 19, "r²SCAN": 16}, "growth_of_its_distance_from_the_conduction_band_meV_per_GPa": {"HSE06": -13, "DD-r²SCAN": -11, "r²SCAN": -11}}], "agreement_of_the_methods": "Each of the defect's volumes and slopes has 3 methods. Of the 15 that aren't close to zero, they differ on the sign of 1 (the volume of the charge 0), and their range is a median 26% of the largest size. They agree on the order of the charges' volumes.", "series_in_HSE06": {"hydrostatic_pressure": {"volume_change_%": [-1.5, 0.0, 1.5], "pressure_GPa": [3.05, 0.0, -3.16], "band_gap_eV": [5.732, 5.718, 5.723], "charge_+1": {"change_in_formation_energy_meV": [-71, 0, 50], "the_same_at_the_conduction_band_meV": [-57, 0, 55], "mean_distance_from_F_to_its_1_nearest_O_Å": [2.109, 2.089, 2.075], "mean_distance_from_Nb_to_its_5_nearest_O_Å": [2.006, 2.007, 2.007]}, "charge_0": {"change_in_formation_energy_meV": [-10, 0, 16], "mean_distance_from_F_to_its_2_nearest_Hf_Å": [2.21, 2.197, 2.182], "mean_distance_from_Nb_to_its_5_nearest_O_Å": [2.007, 2.009, 2.009]}, "charge_-1": {"change_in_formation_energy_meV": [39, 0, -16], "mean_distance_from_Nb_to_its_5_nearest_O_Å": [2.091, 2.092, 2.092], "mean_distance_from_F_to_its_2_nearest_Hf_Å": [2.204, 2.194, 2.182]}, "(+1/0)_above_the_valence_band_eV": [1.067, 1.006, 0.973], "(0/-1)_above_the_valence_band_eV": [3.92]}, "biaxial_strain_on_(0 0 1)": {"strain_%": [-2.0, -1.0, 0.0, 1.0, 2.0], "stress_GPa": [-8.91, -4.41, 0.0, 4.24, 8.28], "volume_change_per_unit_strain": 1.08, "band_gap_eV": [5.882, 5.782, 5.718, 5.67, 5.63], "rise_of_the_valence_top_beyond_its_mean_slope_meV": [-37, -8, 0, -7, -28], "charge_+1": {"change_in_formation_energy_meV": [-145, -64, 0, 39, 46], "the_same_at_the_conduction_band_meV": [19, 0, 0, -9, -42], "mean_distance_from_F_to_its_1_nearest_O_Å": [2.066, 2.083, 2.089, 2.092, 2.087], "mean_distance_from_Nb_to_its_5_nearest_O_Å": [1.993, 2.0, 2.007, 2.012, 2.016]}, "charge_0": {"change_in_formation_energy_meV": [-180, -87, 0, 63, 96], "mean_distance_from_F_to_its_2_nearest_Hf_Å": [2.233, 2.22, 2.197, 2.17, 2.153], "mean_distance_from_Nb_to_its_5_nearest_O_Å": [1.994, 2.002, 2.009, 2.014, 2.019]}, "charge_-1": {"change_in_formation_energy_meV": [-8, -10, 0, -3, -28], "mean_distance_from_Nb_to_its_5_nearest_O_Å": [2.084, 2.09, 2.092, 2.093, 2.096], "mean_distance_from_F_to_its_2_nearest_Hf_Å": [2.227, 2.217, 2.194, 2.168, 2.157]}, "(+1/0)_above_the_valence_band_eV": [0.971, 0.984, 1.006, 1.031, 1.056]}, "uniaxial_stress_along_[1 0 0]": {"strain_%": [-1.0, 0.0, 1.0], "stress_GPa": [-2.48, 0.0, 2.59], "volume_change_per_unit_strain": 0.49, "band_gap_eV": [5.737, 5.718, 5.7], "charge_+1": {"change_in_formation_energy_meV": [-84, 0, 77], "the_same_at_the_conduction_band_meV": [-65, 0, 59], "mean_distance_from_F_to_its_1_nearest_O_Å": [2.093, 2.089, 2.086], "mean_distance_from_Nb_to_its_5_nearest_O_Å": [2.007, 2.007, 2.007]}, "charge_0": {"change_in_formation_energy_meV": [-47, 0, 33], "mean_distance_from_F_to_its_2_nearest_Hf_Å": [2.228, 2.197, 2.168], "mean_distance_from_Nb_to_its_5_nearest_O_Å": [2.009, 2.009, 2.008]}, "charge_-1": {"change_in_formation_energy_meV": [3, 0, -16], "mean_distance_from_Nb_to_its_5_nearest_O_Å": [2.096, 2.092, 2.087], "mean_distance_from_F_to_its_2_nearest_Hf_Å": [2.218, 2.194, 2.17]}, "(+1/0)_above_the_valence_band_eV": [1.043, 1.006, 0.962]}}, "run_times": ["HSE06 relaxation and search for lower states of the perfect supercell, in the DFT code (144 atoms): 42 s on one H200.", "HSE06 relaxation and search for lower states, in the DFT code, 3 runs (145 atoms): 48 to 49 s each on one H100.", "HSE06 relaxations and searches for lower states under strain of the perfect supercell, in the DFT code, 2 runs (144 atoms): 76 to 92 s each on one H200.", "HSE06 relaxations and searches for lower states under strain of the perfect supercell, in the DFT code (144 atoms): 138 s on one H100.", "HSE06 relaxations and searches for lower states under strain, in the DFT code, 3 runs (145 atoms): 282 to 345 s each on one H100.", "DD-r²SCAN relaxation and search for lower states of the perfect supercell, in the DFT code (144 atoms): 56 s on one H200.", "DD-r²SCAN relaxation and search for lower states, in the DFT code, 3 runs (145 atoms): 58 to 79 s each on one H100.", "r²SCAN relaxation and search for lower states of the perfect supercell, in the DFT code (144 atoms): 178 s on 16 vCPUs (AMD EPYC).", "r²SCAN relaxation and search for lower states, in the DFT code, 3 runs (145 atoms): 257 to 372 s each on 16 vCPUs (AMD EPYC 9755, Intel Xeon 6975P-C)."]}